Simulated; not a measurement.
{"material": "P3₁21 GeO₂(10-10) on Cmc2₁ Mg₂PN₃(100)", "family": "junctions of semiconductors and insulators", "design": {"substrate": "Mg2PN3", "film": "GeO2 P3_121", "fit": 1}, "method": "One abrupt interface between two stoichiometric slabs in vacuum, at 0 K, with the film strained to the substrate. Indices are on the axes of each space group's standard setting. Each crystal was relaxed beforehand in r²SCAN+rVV10 in VASP. The learned potential PET-MAD ranked its faces and endings, and with D3 chose the arrangement, and but for magnetic metals and some other magnets set the film's thinning and inner displacements and each slab's far face, which DFT holds as they are. r²SCAN+rVV10 in our DFT code (PAW, 480 eV, dipole correction) relaxed up to 6 Å on each side of the interface, and the same atoms of each slab alone, for up to three pairs of endings. The values are those of the pair with the highest work of separation less the cost of its two cuts, which is the potential's less what the bare slabs gain in DFT. Band edges are those of the unstrained bulk crystals in HSE06, plus any spin–orbit shift from r²SCAN in VASP, lined up by the atoms' potentials in each slab's middle, and followed to the interface along any field there.", "check_against_measurements": {"summary": "The valence offsets were compared with published measurements on 103 pairs, whatever face was measured, and the conduction offsets on 40, many of them derived from measured gaps. They were 0.91 and 0.93 eV off (root mean square). Half of the valence offsets were within 0.38 eV, but 19 missed by over 1 eV, and the worst by 3.9 eV. Sorted afterwards, those with a face that is said to be made neutral by a partly filled plane, or with a warning of a field, did no better than predicting no change, and those with a gap of over 6 eV were about 1.2 eV off. The work and the dipole are unchecked. About a fifth of the library was added after this comparison: most of its magnets, ordered alloys and semimetals, every crystal of over 24 atoms, and those with Pr, Nd or a noble gas.", "properties": {"valence offset": {"bar": "missed, with a mean error in a change of 0.92 eV, against a bar of 0.35 and 1.76 for predicting no change", "least_change_taken_as_resolved": "0.95 eV"}, "conduction offset": {"bar": "missed, with a mean error in a change of 0.70 eV, against a bar of 0.35 and 1.42 for predicting no change", "least_change_taken_as_resolved": "0.95 eV"}}}, "warnings": ["Nothing tests how far the two crystals would react in time, or whether this interface could be grown. Other faces, endings or oxygen contents can give very different values."], "caution": "Some of these results are doubtful; see the notes after them.", "substrate": {"formula": "Mg2PN3", "space_group": "Cmc2_1", "lattice_lengths_A": [9.699, 5.637, 4.687], "face": "(100)", "cells_in_the_ending": 1, "outer_planes_before_relaxing": "Mg₂N₂, P₂N₂ at 1.6 Å, Mg₂N₂ at 3.1 Å", "on_the_relaxed_bare_face": "each element's outermost atom lies at a depth of 0.0 Å for Mg, 0.1 Å for N and 1.5 Å for P", "hse06_gap_eV": 5.15, "r2scan_rvv10_gap_without_spin_orbit_coupling_eV": 4.32, "spin_orbit_coupling_included": false, "bare_ionisation_energy_eV": 4.45, "bare_electron_affinity_eV": -0.7}, "film": {"formula": "GeO2", "space_group": "P3_121", "lattice_lengths_A": [4.927, 4.927, 5.651], "face": "(10-10)", "cells_in_the_ending": 1, "outer_planes_before_relaxing": "O, GeO at 0.5 Å, GeO at 1.2 Å, O at 1.6 Å", "on_the_relaxed_bare_face": "each element's outermost atom lies at a depth of 0.0 Å for O and 0.7 Å for Ge", "note": "The lattice lengths are the unstrained crystal's, and the bare levels the strained film's.", "hse06_gap_eV": 5.43, "r2scan_rvv10_gap_without_spin_orbit_coupling_eV": 4.14, "spin_orbit_coupling_included": true, "bare_ionisation_energy_eV": 9.44, "bare_electron_affinity_eV": 4.01}, "fit": "1 cell of GeO₂(10-10) on 1 of Mg₂PN₃(100), with [1-210] along [001], in 26.4 Å² and 93 atoms; the film is strained by −0.2% and −4.9% in the plane and +2.3% along its normal", "values": {"valence_offset_eV": -0.8, "conduction_offset_eV": -0.52, "work_of_separation_J_per_m2": 2.61, "shortest_distance_across_A": 1.88, "interface_dipole_eV": 4.19, "alignment": "staggered (type II), with the lower conduction edge in GeO₂ and the higher valence edge in Mg₂PN₃"}, "standard_errors": {}, "definitions": {"valence_offset_eV": "The film's valence edge less the substrate's.", "conduction_offset_eV": "The film's conduction edge less the substrate's.", "work_of_separation_J_per_m2": "The energy to part the interface into two relaxed slabs, with the film still strained.", "shortest_distance_across_A": "The shortest distance between an atom of the substrate and one of the film.", "interface_dipole_eV": "How far joining raises the film's levels against the substrate's, from where a common vacuum level puts them."}, "search": ["the learned potential PET-MAD, with D3's dispersion, relaxed 32 placings of 2 pairs of endings, and has a work of separation of 2.58 J/m² for this one", "Mg₂PN₃ ends, before relaxing and in one cell of its face, in Mg₂N₂, P₂N₂ at 1.6 Å, Mg₂N₂ at 3.1 Å", "GeO₂ ends, before relaxing and in one cell of its face, in O, GeO at 0.5 Å, GeO at 1.2 Å, O at 1.6 Å", "GeO₂ is chiral, and the search may have laid it in either hand"], "other_endings": ["in the same DFT with GeO₂ ending in O, Ge at 0.4 Å, O at 0.7 Å, O at 1.7 Å, which ranks 0.88 J/m² behind: valence offset −2.36 eV, conduction offset −2.08 eV, dipole +2.88 eV and work of separation 1.73 J/m², with a bare ionisation energy of 9.69 eV for GeO₂ and Ge–N nearest across (its joined cell's furthest atom, of O, moved 1.47 Å; less sure, for states deep in a bare slab's gap, a rearranged joined cell and a rearranged bare slab)"], "bonding": "shortest distance across 1.88 Å (Ge–N, the film's atom first); contacts within 1.17 times their covalent radii and 0.7 Å of both atoms' shortest: Ge–N 3.8 per nm² at 1.88 Å, O–Mg 15.1 per nm² at 2.03–2.37 Å", "structure": {"cell_A": [[4.687, 0.0, 0.0], [0.0, 5.637, 0.0], [0.0, 0.0, 53.76]], "symbols": "Mg Mg N N P P N N N N Mg Mg Mg Mg N N P P N N N N Mg Mg Mg Mg N N P P N N N N Mg Mg Mg Mg N N P P N N N N Mg Mg O Ge O O O Ge Ge O O O Ge O O O Ge Ge O O O Ge O O O Ge Ge O O O Ge O O O Ge Ge O O O Ge O O O Ge Ge O O", "substrate_atoms": 48, "positions_from_the_learned_potential_A": [[2.38, 1.9, 6.83], [0.04, 3.74, 6.83], [4.47, 1.73, 6.93], [2.13, 3.91, 6.93], [2.45, 4.71, 8.3], [0.1, 0.93, 8.3], [4.11, 5.02, 8.32], [1.77, 0.61, 8.32], [2.11, 3.92, 9.69], [4.46, 1.71, 9.69], [4.68, 3.76, 9.92], [2.33, 1.88, 9.92], [2.34, 4.7, 11.59], [4.68, 0.94, 11.59], [4.45, 4.53, 11.81], [2.11, 1.11, 11.81], [2.44, 1.91, 13.18], [0.1, 3.73, 13.18], [4.11, 2.2, 13.18], [1.76, 3.44, 13.18], [2.11, 1.11, 14.54], [4.45, 4.53, 14.54], [4.68, 0.94, 14.76], [2.34, 4.7, 14.76], [2.34, 1.88, 16.44], [4.68, 3.75, 16.44], [4.45, 1.71, 16.66], [2.11, 3.93, 16.66], [2.44, 4.72, 18.03], [0.1, 0.91, 18.03], [4.11, 5.02, 18.03], [1.76, 0.62, 18.03], [2.11, 3.93, 19.39], [4.45, 1.71, 19.39], [0.0, 3.75, 19.57], [2.33, 1.88, 19.63], [2.35, 4.75, 21.25], [4.67, 0.97, 21.33], [4.46, 4.56, 21.4], [2.09, 1.15, 21.6], [2.45, 2.06, 22.88], [0.11, 3.84, 22.8], [4.1, 2.29, 22.87], [1.78, 3.57, 22.85], [2.02, 1.33, 24.32], [4.47, 4.73, 24.07], [4.61, 1.09, 24.56], [2.4, 4.89, 24.51], [3.72, 1.47, 46.93], [3.32, 0.51, 45.69], [4.08, 4.64, 45.3], [2.07, 0.81, 44.48], [1.62, 3.64, 43.85], [4.62, 4.07, 43.75], [2.26, 2.11, 43.31], [3.97, 2.51, 43.27], [4.35, 5.34, 42.58], [1.73, 1.58, 41.75], [0.74, 0.2, 41.3], [1.77, 4.49, 40.91], [4.42, 0.72, 39.97], [4.02, 3.53, 39.55], [2.35, 4.0, 39.34], [0.01, 2.06, 38.88], [1.68, 2.53, 38.68], [2.08, 5.34, 38.25], [4.12, 1.58, 37.31], [3.1, 0.21, 36.93], [4.12, 4.48, 36.55], [2.08, 0.72, 35.61], [1.68, 3.53, 35.18], [0.01, 4.0, 34.98], [2.35, 2.06, 34.51], [4.02, 2.53, 34.31], [4.42, 5.34, 33.88], [1.77, 1.58, 32.95], [0.76, 0.21, 32.56], [1.78, 4.48, 32.18], [4.42, 0.72, 31.24], [4.02, 3.53, 30.82], [2.35, 4.0, 30.61], [0.01, 2.06, 30.16], [1.68, 2.5, 29.99], [2.09, 5.29, 29.46], [4.11, 1.55, 28.6], [3.16, 0.17, 28.16], [4.15, 4.28, 28.03], [1.78, 1.04, 27.24], [1.68, 3.8, 26.08], [4.63, 4.2, 26.33], [2.34, 2.1, 26.01], [4.03, 2.6, 25.82], [3.8, 0.12, 26.14]], "relaxed_positions_A": [[2.38, 1.9, 6.83], [0.04, 3.74, 6.83], [4.47, 1.73, 6.93], [2.13, 3.91, 6.93], [2.45, 4.71, 8.3], [0.1, 0.93, 8.3], [4.11, 5.02, 8.32], [1.77, 0.61, 8.32], [2.11, 3.92, 9.69], [4.46, 1.71, 9.69], [4.68, 3.76, 9.92], [2.33, 1.88, 9.92], [2.34, 4.7, 11.59], [4.68, 0.94, 11.59], [4.45, 4.53, 11.81], [2.11, 1.11, 11.81], [2.44, 1.91, 13.18], [0.1, 3.73, 13.18], [4.11, 2.2, 13.18], [1.76, 3.44, 13.18], [2.11, 1.11, 14.54], [4.45, 4.53, 14.54], [4.68, 0.94, 14.76], [2.34, 4.7, 14.76], [2.34, 1.88, 16.44], [4.68, 3.75, 16.44], [4.45, 1.71, 16.66], [2.11, 3.93, 16.66], [2.44, 4.72, 18.03], [0.1, 0.91, 18.03], [4.11, 5.02, 18.03], [1.76, 0.62, 18.03], [2.11, 3.93, 19.39], [4.45, 1.71, 19.39], [-0.0, 3.75, 19.57], [2.33, 1.89, 19.64], [2.35, 4.75, 21.26], [4.66, 0.97, 21.35], [4.46, 4.55, 21.4], [2.09, 1.15, 21.62], [2.44, 2.07, 22.9], [0.1, 3.85, 22.81], [4.1, 2.3, 22.9], [1.77, 3.57, 22.88], [2.02, 1.34, 24.36], [4.45, 4.76, 24.06], [4.61, 1.09, 24.59], [2.4, 4.88, 24.53], [3.7, 1.5, 46.99], [3.31, 0.54, 45.75], [4.06, 4.66, 45.36], [2.05, 0.84, 44.54], [1.6, 3.67, 43.91], [4.6, 4.1, 43.81], [2.25, 2.14, 43.37], [3.95, 2.54, 43.33], [4.33, 5.37, 42.64], [1.71, 1.61, 41.81], [0.73, 0.23, 41.36], [1.75, 4.52, 40.97], [4.41, 0.75, 40.03], [4.0, 3.56, 39.61], [2.34, 4.03, 39.4], [-0.01, 2.09, 38.94], [1.66, 2.56, 38.74], [2.07, 5.37, 38.31], [4.1, 1.61, 37.37], [3.08, 0.24, 36.99], [4.1, 4.51, 36.61], [2.06, 0.75, 35.67], [1.66, 3.56, 35.24], [-0.01, 4.03, 35.04], [2.34, 2.09, 34.57], [4.0, 2.56, 34.37], [4.41, 5.37, 33.94], [1.76, 1.61, 33.01], [0.74, 0.24, 32.62], [1.76, 4.51, 32.24], [4.41, 0.75, 31.3], [4.0, 3.56, 30.88], [2.34, 4.03, 30.67], [-0.01, 2.09, 30.22], [1.67, 2.54, 30.04], [2.07, 5.33, 29.53], [4.12, 1.57, 28.66], [3.15, 0.19, 28.23], [4.12, 4.28, 28.12], [1.79, 1.04, 27.28], [1.68, 3.8, 26.13], [4.63, 4.2, 26.45], [2.34, 2.11, 26.05], [4.02, 2.62, 25.85], [3.85, 0.12, 26.2]], "largest_force_eV_per_A": 0.018}, "notes_on_the_results": {"warnings": ["Alone, the slab of GeO₂ has rearranged, moving an atom of Ge by 1.8 Å. Its bare levels are that slab's, and the work is measured against it."]}, "run_times": ["structure search with the learned potential PET-MAD and D3 (93 atoms): 247 s on 16 vCPUs (AMD EPYC).", "r²SCAN+rVV10 potentials and edges of a bulk crystal in our DFT code, 2 runs (9 to 12 atoms): 4 to 14 s each on 16 vCPUs (AMD EPYC, Intel Xeon).", "HSE06 band edges of a bulk crystal in our DFT code, 2 runs (9 to 12 atoms): 9 to 14 s each on 16 vCPUs (AMD EPYC).", "r²SCAN+rVV10 relaxation of a slab in our DFT code, 5 runs (45 to 93 atoms): 26 to 831 s each on 16 vCPUs (AMD EPYC).", "r²SCAN+rVV10 single point of a slab in our DFT code, 5 runs (45 to 93 atoms): 18 to 155 s each on 16 vCPUs (AMD EPYC, Intel Xeon)."]}